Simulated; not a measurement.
{"series": "Single impacts of F at 25 eV on Si(100), along the normal, aimed at point 1 of an evenly scattered sequence", "what_changes": "the surface's ending or coverage, and with it the atoms at the aim", "about": "These values are gathered from the members' own records, and the series may have further members that aren't given here. A pair of members is compared in the methods that have both. The methods disagree on it if two put it in opposite orders, each by more than any stated margin, and it's otherwise too close to tell if one is within that margin. Signs are counted likewise. A percentage is null where the mean size is within the margin. Agreement between methods doesn't show that they're right.", "quantities": [{"quantity": "the share of its energy that the projectile takes away, in %", "methods_and_checks": ["Each value is from one trajectory of a neutral atom into a slab at rest, by Born–Oppenheimer dynamics in VASP in the functional that is named. It hasn't been checked against measurements. The periodic cells are small, which can change what leaves and the damage. Such cells were tested against much larger ones with Ar, on a learned potential. Where either cell lost an atom off its top, both lost as many in about 70%. The counts of broken bonds differed by 28% of their mean. Bonds are judged by distance."], "members": [{"member": "Si(100)-(2×1), with one Br on each dimer atom", "note": "In r²SCAN: The F stays, and once relaxed lies 0.6 Å above the host's top, bonded to 1 Si (1.61 Å). Nothing leaves within 582 fs. Once relaxed, atoms of the slab that have moved by over 1 Å: 1 Si and 1 Br (the deepest began level with the host's top). The furthest move is 1.19 Å. Bonds between its remaining atoms that are broken: 1 Si–Si. New ones: none. Its own record lists a doubt.", "r²SCAN": 0.0}, {"member": "Si(100)-(2×1), with one Cl on each dimer atom", "note": "In r²SCAN: The F hasn't left by the end, when it's 1.1 Å beneath the host's top, with 0.0 eV of kinetic energy. Nothing leaves within 552 fs. The impact reaches the slab's back, so the slab wasn't relaxed. Its own record lists a doubt.", "r²SCAN": 0.0}, {"member": "Si(100)-(2×1), with one F on each dimer atom", "note": "In r²SCAN: The F hasn't left by the end, when it's 3.1 Å beneath the host's top, with 0.0 eV of kinetic energy. Knocked out through the back: Si. The impact reaches the slab's back, so the slab wasn't relaxed. Its own record lists a doubt.", "r²SCAN": 0.0}, {"member": "bare Si(100), with buckled dimers (p(2×2))", "note": "In r²SCAN: The F stays, and once relaxed lies 4.0 Å beneath the host's top, bonded to 1 Si (1.65 Å). Nothing leaves within 581 fs. Once relaxed, atoms of the slab that have moved by over 1 Å: 4 Si (the deepest began 3.0 Å beneath the host's top). The furthest move is 2.15 Å. Bonds between its remaining atoms that are broken: 4 Si–Si. New ones: 6 Si–Si (2.30 to 2.64 Å). Its own record lists a doubt.", "r²SCAN": 0.0}, {"member": "bare Si(100), with buckled dimers (p(2×2)), after adding 13.5 F per nm²", "note": "In r²SCAN: The F stays, and once relaxed lies 1.4 Å beneath the host's top, bonded to 1 Si (1.64 Å). Nothing leaves within 431 fs. Once relaxed, atoms of the slab that have moved by over 1 Å: 2 Si and 7 F (the deepest began 0.8 Å beneath the host's top), of which 2 took a like atom's place (2 with no change of bonds, as when a group turns). The furthest move is 3.82 Å. Bonds between its remaining atoms that are broken: 3 Si–Si and 1 Si–F. New ones: 3 Si–F and 1 Si–Si (1.64 to 2.38 Å). Its own record lists a doubt.", "r²SCAN": 0.0}]}, {"quantity": "the projectile's greatest depth beneath the top layer of Si atoms, in Å", "methods_and_checks": ["Each value is from one trajectory of a neutral atom into a slab at rest, by Born–Oppenheimer dynamics in VASP in the functional that is named. It hasn't been checked against measurements. That layer's height is the one above which the slab at rest has about one such atom per 30 Å²."], "members": [{"member": "Si(100)-(2×1), with one Br on each dimer atom", "note": "Its highest Si, which is bonded to 3 Si and 1 Br, lies 0.0 Å above that layer, and its highest atom of any kind 2.1 Å. Its own record lists a doubt."}, {"member": "Si(100)-(2×1), with one Cl on each dimer atom", "note": "Its highest Si, which is bonded to 3 Si and 1 Cl, lies 0.0 Å above that layer, and its highest atom of any kind 1.9 Å. Its own record lists a doubt.", "r²SCAN": 1.52}, {"member": "Si(100)-(2×1), with one F on each dimer atom", "note": "Its highest Si, which is bonded to 3 Si and 1 F, lies 0.0 Å above that layer, and its highest atom of any kind 1.5 Å. Its own record lists a doubt.", "r²SCAN": 3.64}, {"member": "bare Si(100), with buckled dimers (p(2×2))", "note": "Its highest Si, which is bonded to 3 Si, lies 0.0 Å above that layer, and its highest atom of any kind 0.0 Å. Its own record lists a doubt.", "r²SCAN": 5.53}, {"member": "bare Si(100), with buckled dimers (p(2×2)), after adding 13.5 F per nm²", "note": "Its highest Si, which is bonded to 2 Si and 2 F, lies 0.2 Å above that layer, and its highest atom of any kind 1.2 Å. Its own record lists a doubt.", "r²SCAN": 1.45}]}, {"quantity": "the greatest kinetic energy of any of the slab's atoms, in eV", "methods_and_checks": ["Each value is from one trajectory of a neutral atom into a slab at rest, by Born–Oppenheimer dynamics in VASP in the functional that is named. It hasn't been checked against measurements."], "members": [{"member": "Si(100)-(2×1), with one Br on each dimer atom", "note": "Its own record lists a doubt.", "r²SCAN": 14.52}, {"member": "Si(100)-(2×1), with one Cl on each dimer atom", "note": "Its own record lists a doubt.", "r²SCAN": 22.56}, {"member": "Si(100)-(2×1), with one F on each dimer atom", "note": "Its own record lists a doubt.", "r²SCAN": 21.93}, {"member": "bare Si(100), with buckled dimers (p(2×2))", "note": "Its own record lists a doubt.", "r²SCAN": 8.32}, {"member": "bare Si(100), with buckled dimers (p(2×2)), after adding 13.5 F per nm²", "note": "Its own record lists a doubt.", "r²SCAN": 8.32}]}, {"quantity": "the potential energy at the step with the greatest force on the projectile, in eV", "methods_and_checks": ["Single points in VASP on structures from one r²SCAN trajectory for each member, counted from the slab at rest and the projectile far away. All the methods share those structures, and what an impact leaves is partly chance, so their agreement doesn't make a jump between members a trend. No such energy has been checked against a measurement."], "members": [{"member": "Si(100)-(2×1), with one Br on each dimer atom", "note": "Its own record lists a doubt.", "r²SCAN": 13.04, "r²SCAN+rVV10": 12.93, "PBEsol": 12.36, "RPBE": 13.89}, {"member": "Si(100)-(2×1), with one Cl on each dimer atom", "note": "Its own record lists a doubt.", "r²SCAN": 14.24, "r²SCAN+rVV10": 14.16, "PBEsol": 13.64, "RPBE": 15.04}, {"member": "Si(100)-(2×1), with one F on each dimer atom", "note": "Its own record lists a doubt.", "r²SCAN": 11.68, "r²SCAN+rVV10": 11.58, "PBEsol": 11.04, "RPBE": 12.39}, {"member": "bare Si(100), with buckled dimers (p(2×2))", "note": "Its own record lists a doubt.", "r²SCAN": 5.19, "r²SCAN+rVV10": 5.12, "PBEsol": 4.62, "RPBE": 5.84}, {"member": "bare Si(100), with buckled dimers (p(2×2)), after adding 13.5 F per nm²", "note": "Its own record lists a doubt.", "r²SCAN": 9.53, "r²SCAN+rVV10": 9.45, "PBEsol": 8.61, "RPBE": 9.62, "HSE06": 9.65}], "agreement": {"margin": 0.2, "all methods": {"on_each_member's_sign": {"agree": 5, "disagree": 0}, "on_each_pair's_order": {"agree": 10, "disagree": 0}}, "r²SCAN+rVV10 against r²SCAN": {"on_each_member's_sign": {"agree": 5, "disagree": 0}, "on_each_pair's_order": {"agree": 10, "disagree": 0}, "mean_difference": -0.088, "mean_absolute_difference_as_percent_of_the_mean_size": 0.8, "mean_absolute_difference_in_changes_between_members_as_percent_of_their_mean_size": 0.5}, "PBEsol against r²SCAN": {"on_each_member's_sign": {"agree": 5, "disagree": 0}, "on_each_pair's_order": {"agree": 10, "disagree": 0}, "mean_difference": -0.682, "mean_absolute_difference_as_percent_of_the_mean_size": 6.4, "mean_absolute_difference_in_changes_between_members_as_percent_of_their_mean_size": 3.6}, "RPBE against r²SCAN": {"on_each_member's_sign": {"agree": 5, "disagree": 0}, "on_each_pair's_order": {"agree": 10, "disagree": 0}, "mean_difference": 0.62, "mean_absolute_difference_as_percent_of_the_mean_size": 5.8, "mean_absolute_difference_in_changes_between_members_as_percent_of_their_mean_size": 7.7}}}, {"quantity": "the lasting energy of the relaxed slab and of all that left it, in eV"}]}